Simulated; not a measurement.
{"title": "Diffusion of Cd through V₂N, as an interstitial", "series": ["Cd in conducting nitrides, between the sites", "Guests in V₂N, between the sites"], "method": "Plane-wave PAW DFT in our DFT code, in a neutral periodic cell of the ideal crystal, of fixed size, at 0 K, with no zero-point energy or spin–orbit coupling. The learned potential PET-MAD-S 1.6 proposed starting structures, and gives none of the values. r²SCAN relaxed them with quicker settings: a 2×2×2 k-mesh, a smearing of 0.2 eV, coarser grids, larger cores for a host's late metals, and plane waves that fade out around 390 eV. r²SCAN's energies are single points at those structures, on a 6×6×6 mesh (interpolated from a coarser one) with that cutoff at 510 eV and a search for lower electronic and magnetic states, and are extrapolated from a smearing of 0.1 eV to none. PBEsol, RPBE and optB86b-vdW gave single points on the coarse mesh, with spin only where r²SCAN has moments and with those structures stretched to each one's own lattice, and take r²SCAN's correction for the mesh.", "search": "The potential found 35 forms and tried 121 paths between them. r²SCAN then made 36 relaxations, screened the saddles that could matter by single points, and made 20 climbing-image elastic bands, from bent starts. No saddle's vibrations were calculated. The search lets the guest push out a host atom that stays near, but adds no other defect to the ideal crystal. This is diffusion through the perfect lattice, while in a real film grain boundaries are often much faster.", "definitions": "The migration barrier is the highest saddle of the lowest path found on which the guest can travel without end, over the defect's lowest form. The highest saddle over the guest's own element is the solution energy plus the barrier. The guest comes from hexagonal close-packed Cd. A relaxation volume is by how much the defect would swell the crystal at a fixed shape (which the bulk modulus also assumes), and directions are on the conventional cell's three axes.", "known_errors": "Interstitials' barriers in compounds haven't been checked against measurements. In tests, a final mesh 1.6 times as dense moved 9 barriers by 0.01 eV on average (0.4% of their size, and 0.03 eV at most), and 21 vacancies' formation energies by 0.03 eV on average (1.4% of their size, and 0.13 eV at most). Cells of twice the size moved 14 barriers by 0.09 eV on average (3.0% of their size, and 0.39 eV at most), and 12 vacancies' formation energies by 0.07 eV on average (2.3% of their size, and 0.29 eV at most). VASP in our DFT code's place moved 7 barriers by 0.01 eV on average (0.3% of their size, and 0.02 eV at most), and 4 vacancies' formation energies by 0.01 eV on average (0.3% of their size, and 0.02 eV at most). The search can miss a lower path or form. Of 53 routes that a test searched again, twice as hard and with other potentials, 4 ended with a saddle or a resting form over 0.1 eV lower, and 2 with one that much higher, by up to 23% of the barrier. ", "host": {"name": "V₂N", "structure": "ε-Fe₂N type, a hexagonal metal with half its octahedral holes filled", "space_group": "P-31m (162)", "r²SCAN lattice constants, Å": [4.876, 4.876, 4.515], "r²SCAN bulk modulus, GPa": 287, "supercell": "108 sites, at least 10.75 Å from their images", "formation energy, eV per atom": {"r²SCAN": -1.1, "PBEsol": -1.12, "RPBE": -0.85, "optB86b-vdW": -1.1}, "r²SCAN mean Bader charges, e": {"V": 0.89, "N": -1.79}, "r²SCAN chemical potentials, in eV from the pure elements'": {"V-rich": {"V": 0.0, "N": -3.29}, "N-rich": {"V": -1.64, "N": 0.0}}}, "values": {"migration barrier, eV": {"r²SCAN": 1.92, "PBEsol": 1.7, "RPBE": 1.81, "optB86b-vdW": 1.69}, "solution energy, eV": {"r²SCAN": 7.55, "PBEsol": 7.57, "RPBE": 7.42, "optB86b-vdW": 7.32}, "highest saddle over the guest's own element, eV": {"r²SCAN": 9.47, "PBEsol": 9.28, "RPBE": 9.24, "optB86b-vdW": 9.01}, "directions": "That barrier is for travel within the (0 0 1) plane or any equivalent.", "migration barrier in all three dimensions, eV": {"r²SCAN": 2.79, "PBEsol": 2.68, "RPBE": 2.61, "optB86b-vdW": 2.6}, "agreement": "r²SCAN, PBEsol, RPBE and optB86b-vdW put the migration barrier from 1.69 to 1.92 eV, a spread of 12% of r²SCAN's value."}, "rates": {"about": "Each is log₁₀ of a rate in s⁻¹, as ν exp(−E/kT) with that functional's energy. ν is 2.6 THz, the frequency in a sine-shaped well of the limiting hop's r²SCAN height, length and mass. That leaves out the entropy and the number of equivalent hops, which can add two or more decades, and an error of 0.1 eV is 0.75 decades at 400 °C.", "one interstitial's passages over the highest saddle": {"100 °C": {"r²SCAN": -13.5, "PBEsol": -10.6, "RPBE": -12.0, "optB86b-vdW": -10.4}, "400 °C": {"r²SCAN": -2.0, "PBEsol": -0.3, "RPBE": -1.1, "optB86b-vdW": -0.2}, "800 °C": {"r²SCAN": 3.4, "PBEsol": 4.4, "RPBE": 3.9, "optB86b-vdW": 4.5}}}, "the lowest form, in r²SCAN": {"form": "The guest lies off the sites, 0.93 Å from the nearest. Empty or shared sites: N (0.9 Å from the guest), V (1.6 Å from the guest), V (1.6 Å from the guest), V (1.6 Å from the guest). An atom of V (2.3 Å from the guest) lies off the sites, 1.94 Å from an atom of N. An atom of V (2.3 Å from the guest) lies off the sites, 1.94 Å from an atom of N. An atom of V (2.3 Å from the guest) lies off the sites, 1.94 Å from an atom of N. An atom of N (3.1 Å from the guest) lies off the sites, 1.95 Å from an atom of V.", "guest's nearest atoms' distances, Å": {"V": [2.35, 2.35, 2.35, 2.66, 2.66, 2.66, 2.92, 2.92, 2.92]}, "guest's Bader charge, e": -0.85, "guest's Bader volume, Å³": 18.2, "guest's moment, μB": 0.0, "relaxation volume, Å³": 22.9, "atoms around the guest (x y z from it, Å)": "V -0.89 -2.11 -0.49; V 2.28 0.28 -0.49; V -1.38 1.83 -0.49; V -1.68 0.03 2.06; V 0.82 -1.47 2.06; V 0.87 1.44 2.06; V 0.80 1.41 -2.43; V 0.82 -1.40 -2.43; V -1.62 -0.02 -2.43; N 0.00 0.00 3.05; N 0.03 -2.93 1.00; N 2.52 1.49 1.00; N -2.55 1.44 1.00; N 2.51 -1.44 -1.36; N 0.00 2.89 -1.36; N -2.50 -1.45 -1.36; V 1.65 -2.81 -0.20; V 1.61 2.83 -0.20; V -3.26 -0.02 -0.20"}, "the highest saddle, in r²SCAN": {"on a hop in which": "the guest moves 1.17 Å", "guest's nearest atoms' distances, Å": {"V": [2.27, 2.27, 2.53, 2.53, 2.53, 2.53], "N": [2.53, 2.53, 2.73, 2.73, 2.73, 2.73]}, "guest's Bader charge, e": -0.14, "guest's Bader volume, Å³": 14.5, "guest's moment, μB": 0.0, "relaxation volume, Å³": 18.3, "atoms around the guest (x y z from it, Å)": "V -0.71 1.23 -1.78; V 0.71 -1.23 1.78; V -0.38 -2.20 -1.18; V 2.10 -0.78 -1.18; V -2.10 0.78 1.18; N 1.26 -2.19 0.00; V 0.38 2.20 1.18; N -1.26 2.19 0.00; N -1.23 -0.68 -2.34; N 1.21 0.72 -2.34; N -1.21 -0.72 2.34; N 1.23 0.68 2.34; V -2.79 -0.68 -1.14; V 1.98 2.07 -1.14; V -1.98 -2.08 1.14; V 2.79 0.68 1.14"}, "path": {"about": "Energies here are r²SCAN's with the quicker settings, over form A, which is the lowest with the final ones. These hops can be repeated without end, and each round advances the guest by 2.44 Å along [0 1 0] on average.", "forms": {"A": {"energy, eV": 0.0, "form": "The guest lies off the sites, 0.93 Å from the nearest. Empty or shared sites: N (0.9 Å from the guest), V (1.6 Å from the guest), V (1.6 Å from the guest), V (1.6 Å from the guest). An atom of V (2.3 Å from the guest) lies off the sites, 1.94 Å from an atom of N. An atom of V (2.3 Å from the guest) lies off the sites, 1.94 Å from an atom of N. An atom of V (2.3 Å from the guest) lies off the sites, 1.94 Å from an atom of N. An atom of N (3.1 Å from the guest) lies off the sites, 1.95 Å from an atom of V."}, "B": {"energy, eV": 1.66, "form": "The guest lies off the sites, 1.48 Å from the nearest. Empty or shared sites: V (1.5 Å from the guest), V (1.5 Å from the guest). An atom of V (2.3 Å from the guest) lies off the sites, 1.96 Å from an atom of N. An atom of V (2.3 Å from the guest) lies off the sites, 1.96 Å from an atom of N."}}, "hops": [{"from": "B", "to": "B", "in which": "the guest moves 1.42 Å", "top, eV": 1.83}, {"from": "B", "to": "B", "in which": "the guest moves 1.17 Å", "top, eV": 1.87}]}, "run_times": ["r²SCAN relaxation of the perfect supercell, in our DFT code (108 atoms): 55 s on 16 vCPUs (AMD EPYC).", "r²SCAN single points at the full cutoff, on the fine mesh with a search for lower electronic states, and on the coarse mesh, in our DFT code (108 atoms): 657 s on 16 vCPUs (AMD EPYC).", "single points in PBEsol, RPBE, optB86b-vdW, in our DFT code (108 atoms): 103 s on 8 vCPUs (AMD EPYC).", "relaxations of a reference crystal or molecule in each functional, in our DFT code, 8 runs (1 to 9 atoms): 8 to 49 s each on 8 vCPUs (AMD EPYC).", "a search for forms and paths with the learned potential PET-MAD-S 1.6, which only proposes structures (109 atoms): 1,938 s on 8 vCPUs (Intel Xeon).", "a stretch of the search for the lowest path, which is many r²SCAN relaxations and elastic bands, in our DFT code (109 atoms): 461 s on one H100.", "r²SCAN single points at the full cutoff, on the fine mesh with a search for lower electronic states, and on the coarse mesh, in our DFT code, 7 runs (109 atoms): 37 to 50 s each on one H100.", "single points in PBEsol, RPBE, optB86b-vdW, in our DFT code (109 atoms): 38 s on one H100."]}